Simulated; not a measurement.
{"material": "Cmcm YGe(010) on Pbam PbZrO₃(100)", "family": "metals on semiconductors and insulators", "design": {"substrate": "PbZrO3", "film": "YGe", "fit": 1}, "method": "One abrupt interface between two stoichiometric slabs in vacuum, at 0 K, with the film strained to the substrate. Indices are on the axes of each space group's standard setting. Each crystal was relaxed beforehand in r²SCAN+rVV10 in VASP. The learned potential PET-MAD ranked its faces and endings, and with D3 chose the arrangement, and but for magnetic metals and some other magnets set the film's thinning and inner displacements and each slab's far face, which DFT holds as they are. r²SCAN+rVV10 in our DFT code (PAW, 480 eV, dipole correction) relaxed up to 6 Å on each side of the interface, and the same atoms of each slab alone, for up to three pairs of endings. The values are those of the pair with the highest work of separation less the cost of its two cuts, which is the potential's less what the bare slabs gain in DFT. Band edges are those of the unstrained bulk crystals in HSE06, plus any spin–orbit shift from r²SCAN in VASP, lined up by the atoms' potentials in each slab's middle, and followed to the interface along any field there.", "check_against_measurements": {"summary": "The barriers were compared with published measurements on 249 pairs, whatever face was measured and with a pair's two barriers related by its measured gap, and were 0.45 eV off for electrons and 0.53 for holes (root mean square), with the largest misses on wide gaps. Their differences between two substrates under one metal beat predicting none, though for electrons only narrowly without the gaps of over 5 eV, but those between two metals on one substrate didn't: they were 0.44 eV off against 0.38, though 70% of those measured at 0.2 eV or more had the right sign. The works were compared with those of 62 pairs, mostly from liquid drops on ceramics or glass and then raised by 28% (the median by which the solid metals' calculated surface energies exceed their liquids' measured surface tensions), and were 0.76 J/m² too high on average, most of all on nitrides, SiC and diamond, and their differences were worse than predicting none (1.04 against 0.54 J/m²). The dipole is unchecked. Where two metals' barriers were calculated to differ by 0.65 eV or more, the measured difference was typically a third of that, so a ranking of metals is the calculation's, and may not hold in real contacts. The 25 electron barriers that were calculated at 0.6 eV or less, with 1.5 eV or more for holes, were 0.5 eV too low on average. About a fifth of the library was added after this comparison: most of its magnets, ordered alloys and semimetals, every crystal of over 24 atoms, and those with Pr, Nd or a noble gas. Eleven electron barriers with those metals, seven of them Cr's, were then 0.77 eV off, or 0.43 without Cr on BN, which was 2.2 eV too low. Three more were stopped unfinished.", "properties": {"electron barrier": {"bar": "missed, with an error in a change of substrate of 0.63 eV, against a bar of 0.40 and 1.31 for predicting no change", "least_change_taken_as_resolved": "0.65 eV"}, "hole barrier": {"bar": "missed, with an error in a change of substrate of 0.80 eV, against a bar of 0.40 and 1.71 for predicting no change", "least_change_taken_as_resolved": "0.8 eV"}}, "failed": {"a barrier's change between two metals on one substrate": "an error of 0.44 eV, against a bar of 0.40 and 0.38 for predicting no change", "work of separation": "an error in a change of 1.04 J/m², against a bar of 0.45 and 0.54 for predicting no change"}}, "known_limit": "Against measurements of liquid metals on crystals with a gap, this method's works of separation did worse than predicting no change. They are those of ideal, clean faces, and can be many times the measured ones, above all on diamond, SiC and nitrides.", "warnings": ["Only those faces of PbZrO₃ that have small cells were tried, so it may have one of lower energy.", "Nothing tests how far the two crystals would react in time, or whether this interface could be grown. Other faces, endings or oxygen contents can give very different values."], "caution": "Some of these results are doubtful; see the notes after them.", "substrate": {"formula": "PbZrO3", "space_group": "Pbam", "lattice_lengths_A": [5.88, 11.804, 8.193], "face": "(100)", "cells_in_the_ending": 1, "outer_planes_before_relaxing": "O₂, Pb₂Zr₂ at 0.4 Å, O₆ at 1.7 Å, O₂ at 1.9 Å (the cut goes through a plane of Pb₃Zr₄O₃, and leaves it partly filled, with Pb₂Zr₂O)", "on_the_relaxed_bare_face": "each element's outermost atom lies at a depth of 0.0 Å for O, 0.6 Å for Zr and 0.8 Å for Pb", "hse06_gap_eV": 3.53, "r2scan_rvv10_gap_without_spin_orbit_coupling_eV": 3.12, "spin_orbit_coupling_included": true, "bare_ionisation_energy_eV": 5.63, "bare_electron_affinity_eV": 2.1}, "film": {"formula": "YGe", "space_group": "Cmcm", "lattice_lengths_A": [4.276, 10.685, 3.942], "face": "(010)", "cells_in_the_ending": 1, "outer_planes_before_relaxing": "Y, Ge at 0.6 Å, Ge at 2.4 Å, Y at 3.0 Å", "on_the_relaxed_bare_face": "each element's outermost atom lies at a depth of 0.0 Å for Y and 0.5 Å for Ge", "note": "The lattice lengths are the unstrained crystal's, and the bare levels the strained film's.", "bare_work_function_eV": 2.59}, "fit": "6 cells of YGe(010) on 1 of PbZrO₃(100), with [100] along [001], in 96.7 Å² and 212 atoms; the film is strained by −0.2% and −4.2% in the plane and +1.1% along its normal", "values": {"electron_barrier_eV": 1.34, "hole_barrier_eV": 2.19, "work_of_separation_J_per_m2": 1.13, "shortest_distance_across_A": 2.37, "interface_dipole_eV": -0.85}, "standard_errors": {"work_of_separation_J_per_m2": 0.03, "electron_barrier_eV": 0.14, "hole_barrier_eV": 0.14, "interface_dipole_eV": 0.2}, "definitions": {"electron_barrier_eV": "The substrate's conduction edge less the Fermi level.", "hole_barrier_eV": "The Fermi level less the substrate's valence edge.", "work_of_separation_J_per_m2": "The energy to part the interface into two relaxed slabs, with the film still strained.", "shortest_distance_across_A": "The shortest distance between an atom of the substrate and one of the film.", "interface_dipole_eV": "How far joining raises the film's levels against the substrate's, from where a common vacuum level puts them.", "standard_errors": "Rough allowances for tied endings, a field in a slab, charge in r²SCAN's bands or a semimetal's gap on the k-mesh. They aren't statistical, and leave out the method's own error."}, "search": ["the learned potential PET-MAD, with D3's dispersion, relaxed 32 placings of 4 pairs of endings, and has a work of separation of 1.09 J/m² for this one", "PbZrO₃ ends, before relaxing and in one cell of its face, in O₂, Pb₂Zr₂ at 0.4 Å, O₆ at 1.7 Å, O₂ at 1.9 Å (the cut goes through a plane of Pb₃Zr₄O₃, and leaves it partly filled, with Pb₂Zr₂O)", "YGe ends, before relaxing and in one cell of its face, in Y, Ge at 0.6 Å, Ge at 2.4 Å, Y at 3.0 Å"], "other_endings": ["in the same DFT with PbZrO₃ ending in PbO₂, PbZr₂ at 0.4 Å, O₆ at 1.7 Å, O₂ at 1.9 Å (the cut goes through a plane of Pb₂Zr₄O₂, and leaves it partly filled, with PbZr₂O₂), which ranks 0.05 J/m² behind: electron barrier 1.06 eV, hole barrier 2.47 eV, dipole −0.45 eV and work of separation 1.08 J/m², with a bare ionisation energy of 5.51 eV for PbZrO₃ and Y–O nearest across (its joined cell's furthest atom, of Pb, moved 1.00 Å)", "in the same DFT with PbZrO₃ ending in PbO₂, PbZr₂ at 0.4 Å, O₆ at 1.7 Å, O₂ at 1.9 Å (the cut goes through a plane of Pb₂Zr₄O₂, and leaves it partly filled, with PbZr₂O₂) and YGe ending in Ge, Y at 0.6 Å, Y at 3.0 Å, which ranks 0.23 J/m² behind: electron barrier 2.07 eV, hole barrier 1.46 eV, dipole +0.36 eV and work of separation 0.97 J/m², with a bare ionisation energy of 5.51 eV for PbZrO₃, a bare work function of 4.40 eV for YGe and Y–O nearest across (its joined cell's furthest atom, of Pb, moved 0.95 Å)", "another pair of endings ties with the first, in this ranking or in the potential's alone, so its values could have come first"], "bonding": "shortest distance across 2.37 Å (Y–O, the film's atom first); contacts within 1.17 times their covalent radii and 0.7 Å of both atoms' shortest: Y–O 4.1 per nm² at 2.37–2.45 Å, Ge–Zr 2.1 per nm² at 3.06–3.11 Å, Y–Pb 3.1 per nm² at 3.07–3.18 Å", "structure": {"cell_A": [[8.193, 0.0, 0.0], [0.0, 11.804, 0.0], [0.0, 0.0, 50.4]], "symbols": "O O Zr Zr Pb Pb O O O O O O O O O Pb Pb O Zr Zr Zr Zr O Pb Pb O O O O O O O O O O Pb Pb O Zr Zr Zr Zr O Pb Pb O O O O O O O O O O Pb Pb O Zr Zr Zr Zr O Pb Pb O O O O O O O O O O Pb Pb O Zr Zr Zr Zr O Pb Pb O O O O O O O O O O Pb Pb O Zr Zr Zr Zr O Pb Pb O O O O O O O O O O Pb Pb O Zr Zr Zr Zr O Pb Pb O O O O O O O O O Pb Pb Zr Zr O O Y Ge Ge Y Y Ge Ge Y Y Ge Ge Y Y Ge Ge Y Y Ge Ge Y Y Ge Ge Y Y Ge Ge Y Y Ge Ge Y Y Ge Ge Y Y Ge Ge Y Y Ge Ge Y Y Ge Ge Y Y Ge Ge Y Y Ge Ge Y Y Ge Ge Y Y Ge Ge Y Y Ge Ge Y Y Ge Ge Y", "substrate_atoms": 140, "positions_from_the_learned_potential_A": [[0.01, 1.43, 6.8], [4.1, 1.38, 6.87], [2.07, 1.3, 7.42], [6.13, 1.26, 7.41], [8.16, 4.05, 7.56], [4.18, 4.57, 7.62], [1.9, 2.95, 8.43], [6.3, 2.93, 8.38], [5.84, 5.67, 8.58], [2.52, 5.72, 8.6], [6.1, 11.78, 8.78], [2.06, 11.71, 8.69], [6.6, 8.8, 8.89], [1.73, 8.58, 9.11], [0.02, 4.57, 9.78], [3.66, 7.38, 9.75], [8.13, 7.49, 8.27], [4.12, 3.99, 10.0], [6.16, 10.19, 10.17], [1.99, 10.26, 10.19], [6.13, 4.52, 10.25], [2.07, 4.44, 10.23], [4.07, 9.98, 10.34], [8.17, 1.46, 10.5], [4.15, 1.39, 10.54], [8.19, 10.74, 10.61], [6.38, 2.8, 11.45], [1.81, 2.85, 11.5], [2.43, 0.03, 11.66], [5.75, 0.02, 11.67], [2.3, 5.98, 11.54], [5.98, 5.85, 11.71], [1.86, 9.05, 11.95], [6.35, 9.03, 11.91], [0.0, 1.11, 12.84], [4.1, 10.35, 12.85], [0.0, 10.28, 12.89], [4.1, 1.86, 12.98], [2.05, 7.37, 13.08], [6.14, 7.37, 13.08], [2.05, 1.47, 13.18], [6.14, 1.47, 13.18], [4.1, 7.76, 13.29], [0.0, 4.38, 13.37], [4.1, 4.45, 13.42], [0.0, 7.01, 13.43], [1.79, 3.09, 14.42], [6.41, 3.09, 14.42], [5.75, 5.9, 14.6], [2.44, 5.9, 14.6], [5.96, 0.0, 14.6], [2.23, 0.0, 14.6], [6.41, 8.72, 14.79], [1.79, 8.72, 14.79], [0.0, 4.79, 15.78], [4.1, 7.35, 15.79], [0.0, 7.42, 15.84], [4.1, 4.04, 15.92], [6.14, 10.34, 16.02], [2.05, 10.34, 16.02], [6.14, 4.43, 16.12], [2.05, 4.43, 16.12], [4.1, 9.95, 16.23], [0.0, 1.52, 16.31], [4.1, 1.45, 16.36], [0.0, 10.69, 16.37], [6.41, 2.82, 17.36], [1.79, 2.82, 17.36], [2.44, 0.0, 17.54], [5.75, 0.0, 17.54], [2.23, 5.9, 17.54], [5.96, 5.9, 17.54], [1.79, 8.99, 17.73], [6.41, 8.99, 17.73], [0.0, 1.11, 18.72], [4.1, 10.35, 18.73], [0.0, 10.28, 18.78], [4.1, 1.86, 18.86], [2.05, 7.37, 18.96], [6.14, 7.37, 18.96], [2.05, 1.47, 19.06], [6.14, 1.47, 19.06], [4.1, 7.76, 19.17], [0.0, 4.38, 19.25], [4.1, 4.45, 19.3], [0.0, 7.01, 19.31], [1.79, 3.09, 20.3], [6.41, 3.09, 20.3], [5.75, 5.9, 20.48], [2.44, 5.9, 20.48], [5.96, 0.0, 20.48], [2.23, 0.0, 20.48], [6.41, 8.72, 20.67], [1.79, 8.72, 20.67], [0.0, 4.79, 21.66], [4.1, 7.35, 21.67], [0.0, 7.42, 21.72], [4.1, 4.04, 21.8], [6.14, 10.34, 21.9], [2.05, 10.34, 21.9], [6.14, 4.43, 22.0], [2.05, 4.43, 22.0], [4.1, 9.95, 22.11], [0.02, 1.54, 22.24], [4.08, 1.59, 22.33], [8.19, 10.74, 22.21], [6.24, 2.74, 23.19], [1.9, 2.76, 23.24], [2.29, 11.63, 23.62], [5.87, 11.7, 23.55], [2.2, 5.9, 23.4], [5.98, 5.79, 23.55], [1.65, 8.9, 23.44], [6.48, 8.9, 23.51], [0.0, 1.22, 24.64], [4.08, 10.4, 24.55], [0.06, 10.34, 24.52], [4.09, 1.69, 24.78], [2.07, 7.39, 24.73], [6.25, 7.38, 24.83], [2.04, 1.58, 25.11], [6.17, 1.5, 25.0], [4.12, 7.75, 24.9], [0.08, 4.35, 25.6], [4.49, 4.42, 25.25], [0.04, 7.2, 25.27], [1.77, 3.1, 26.27], [6.28, 3.2, 26.05], [5.63, 6.05, 26.42], [2.39, 6.25, 26.51], [6.02, 0.26, 26.68], [2.05, 0.28, 26.8], [6.13, 8.91, 26.44], [2.09, 9.13, 26.16], [4.16, 7.38, 27.25], [0.53, 6.79, 27.65], [6.05, 10.41, 27.63], [1.92, 10.34, 27.61], [3.99, 10.44, 28.28], [8.06, 10.54, 28.28], [3.94, 10.58, 43.6], [5.98, 0.74, 43.1], [5.98, 10.57, 41.25], [3.94, 0.74, 40.65], [5.98, 10.57, 38.27], [8.03, 0.74, 37.67], [3.94, 10.57, 35.87], [5.98, 0.74, 35.26], [8.03, 10.59, 32.91], [5.98, 0.79, 32.29], [5.99, 10.62, 30.66], [3.92, 0.58, 29.68], [8.03, 10.58, 43.6], [1.89, 0.74, 43.1], [1.89, 10.57, 41.25], [8.03, 0.74, 40.65], [1.89, 10.57, 38.27], [3.93, 0.74, 37.67], [8.03, 10.57, 35.87], [1.89, 0.74, 35.26], [3.95, 10.59, 32.92], [1.89, 0.79, 32.31], [1.9, 10.61, 30.7], [8.06, 0.6, 29.72], [3.94, 2.71, 43.6], [5.98, 4.67, 43.1], [5.98, 2.7, 41.25], [3.94, 4.67, 40.65], [5.98, 2.7, 38.27], [8.03, 4.67, 37.67], [3.94, 2.7, 35.87], [5.98, 4.67, 35.26], [8.02, 2.71, 32.85], [5.97, 4.67, 32.2], [5.96, 2.61, 30.37], [3.93, 4.64, 29.81], [8.03, 2.71, 43.6], [1.89, 4.67, 43.1], [1.89, 2.7, 41.25], [8.03, 4.67, 40.65], [1.89, 2.7, 38.27], [3.93, 4.67, 37.67], [8.03, 2.7, 35.87], [1.89, 4.67, 35.26], [3.94, 2.71, 32.85], [1.89, 4.65, 32.23], [1.9, 2.64, 30.42], [8.0, 4.58, 29.81], [3.94, 6.64, 43.6], [5.98, 8.61, 43.1], [5.98, 6.64, 41.25], [3.94, 8.6, 40.65], [5.98, 6.64, 38.27], [8.03, 8.61, 37.67], [3.94, 6.64, 35.87], [5.98, 8.6, 35.26], [8.03, 6.61, 32.87], [5.99, 8.56, 32.33], [6.0, 6.65, 30.41], [3.93, 8.73, 29.98], [8.03, 6.64, 43.6], [1.89, 8.61, 43.1], [1.89, 6.64, 41.25], [8.03, 8.6, 40.65], [1.89, 6.64, 38.27], [3.93, 8.61, 37.67], [8.03, 6.64, 35.87], [1.89, 8.6, 35.26], [3.94, 6.61, 32.88], [1.89, 8.57, 32.35], [1.89, 6.61, 30.49], [8.06, 8.75, 29.93]], "relaxed_positions_A": [[0.01, 1.43, 6.8], [4.1, 1.38, 6.87], [2.07, 1.3, 7.42], [6.13, 1.26, 7.41], [8.16, 4.05, 7.56], [4.18, 4.57, 7.62], [1.9, 2.95, 8.43], [6.3, 2.93, 8.38], [5.84, 5.67, 8.58], [2.52, 5.72, 8.6], [6.1, 11.78, 8.78], [2.06, 11.71, 8.69], [6.6, 8.8, 8.89], [1.73, 8.58, 9.11], [0.02, 4.57, 9.78], [3.66, 7.38, 9.75], [8.13, 7.49, 8.27], [4.12, 3.99, 10.0], [6.16, 10.19, 10.17], [1.99, 10.26, 10.19], [6.13, 4.52, 10.25], [2.07, 4.44, 10.23], [4.07, 9.98, 10.34], [8.17, 1.46, 10.5], [4.15, 1.39, 10.54], [8.19, 10.74, 10.61], [6.38, 2.8, 11.45], [1.81, 2.85, 11.5], [2.43, 0.03, 11.66], [5.75, 0.02, 11.67], [2.3, 5.98, 11.54], [5.98, 5.85, 11.71], [1.86, 9.05, 11.95], [6.35, 9.03, 11.91], [0.0, 1.11, 12.84], [4.1, 10.35, 12.85], [0.0, 10.28, 12.89], [4.1, 1.86, 12.98], [2.05, 7.37, 13.08], [6.14, 7.37, 13.08], [2.05, 1.47, 13.18], [6.14, 1.47, 13.18], [4.1, 7.76, 13.29], [0.0, 4.38, 13.37], [4.1, 4.45, 13.42], [0.0, 7.01, 13.43], [1.79, 3.09, 14.42], [6.41, 3.09, 14.42], [5.75, 5.9, 14.6], [2.44, 5.9, 14.6], [5.96, 0.0, 14.6], [2.23, 0.0, 14.6], [6.41, 8.72, 14.79], [1.79, 8.72, 14.79], [0.0, 4.79, 15.78], [4.1, 7.35, 15.79], [0.0, 7.42, 15.84], [4.1, 4.04, 15.92], [6.14, 10.34, 16.02], [2.05, 10.34, 16.02], [6.14, 4.43, 16.12], [2.05, 4.43, 16.12], [4.1, 9.95, 16.23], [0.0, 1.52, 16.31], [4.1, 1.45, 16.36], [0.0, 10.69, 16.37], [6.41, 2.82, 17.36], [1.79, 2.82, 17.36], [2.44, 0.0, 17.54], [5.75, 0.0, 17.54], [2.23, 5.9, 17.54], [5.96, 5.9, 17.54], [1.79, 8.99, 17.73], [6.41, 8.99, 17.73], [0.0, 1.11, 18.72], [4.1, 10.35, 18.73], [0.0, 10.28, 18.78], [4.1, 1.86, 18.86], [2.05, 7.37, 18.96], [6.14, 7.37, 18.96], [2.05, 1.47, 19.06], [6.14, 1.47, 19.06], [4.1, 7.76, 19.17], [0.0, 4.38, 19.25], [4.1, 4.45, 19.3], [0.0, 7.01, 19.31], [1.79, 3.09, 20.3], [6.41, 3.09, 20.3], [5.75, 5.9, 20.48], [2.44, 5.9, 20.48], [5.96, 0.0, 20.48], [2.23, 0.0, 20.48], [6.41, 8.72, 20.67], [1.79, 8.72, 20.67], [0.0, 4.79, 21.66], [4.1, 7.35, 21.67], [0.0, 7.42, 21.72], [4.1, 4.04, 21.8], [6.14, 10.34, 21.9], [2.05, 10.34, 21.9], [6.14, 4.43, 22.0], [2.05, 4.43, 22.0], [4.1, 9.95, 22.11], [0.02, 1.54, 22.23], [4.1, 1.57, 22.33], [8.19, 10.74, 22.21], [6.26, 2.74, 23.18], [1.89, 2.76, 23.22], [2.3, 11.63, 23.6], [5.85, 11.7, 23.54], [2.23, 5.92, 23.38], [5.94, 5.8, 23.54], [1.64, 8.9, 23.46], [6.49, 8.9, 23.52], [-0.0, 1.21, 24.62], [4.08, 10.4, 24.55], [0.05, 10.34, 24.52], [4.09, 1.72, 24.74], [2.07, 7.39, 24.73], [6.23, 7.38, 24.83], [2.04, 1.59, 25.08], [6.17, 1.51, 25.0], [4.12, 7.77, 24.88], [0.08, 4.37, 25.61], [4.47, 4.42, 25.24], [0.04, 7.21, 25.29], [1.78, 3.1, 26.24], [6.27, 3.21, 26.03], [5.61, 6.06, 26.42], [2.39, 6.24, 26.5], [6.01, 0.26, 26.66], [2.08, 0.27, 26.74], [6.1, 8.9, 26.47], [2.11, 9.1, 26.21], [4.14, 7.4, 27.25], [0.49, 6.79, 27.61], [6.04, 10.42, 27.63], [1.92, 10.37, 27.6], [3.98, 10.44, 28.3], [8.06, 10.54, 28.28], [3.93, 10.57, 43.62], [5.98, 0.73, 43.13], [5.98, 10.57, 41.28], [3.94, 0.73, 40.67], [5.98, 10.57, 38.3], [8.03, 0.73, 37.69], [3.93, 10.57, 35.89], [5.98, 0.73, 35.28], [8.03, 10.59, 32.92], [5.98, 0.78, 32.31], [5.99, 10.61, 30.69], [3.92, 0.58, 29.7], [8.03, 10.57, 43.62], [1.89, 0.73, 43.13], [1.89, 10.57, 41.28], [8.03, 0.73, 40.67], [1.88, 10.57, 38.3], [3.93, 0.73, 37.69], [8.03, 10.57, 35.89], [1.89, 0.73, 35.28], [3.94, 10.59, 32.93], [1.89, 0.78, 32.32], [1.89, 10.61, 30.7], [8.05, 0.6, 29.74], [3.93, 2.7, 43.62], [5.98, 4.67, 43.13], [5.98, 2.7, 41.28], [3.94, 4.67, 40.67], [5.98, 2.7, 38.3], [8.03, 4.67, 37.69], [3.93, 2.7, 35.89], [5.98, 4.67, 35.28], [8.02, 2.7, 32.87], [5.97, 4.65, 32.23], [5.96, 2.63, 30.43], [3.92, 4.65, 29.83], [8.03, 2.7, 43.62], [1.89, 4.67, 43.13], [1.89, 2.7, 41.28], [8.03, 4.67, 40.67], [1.88, 2.7, 38.3], [3.93, 4.67, 37.69], [8.03, 2.7, 35.89], [1.89, 4.67, 35.28], [3.93, 2.7, 32.88], [1.88, 4.65, 32.24], [1.89, 2.64, 30.45], [8.0, 4.59, 29.8], [3.93, 6.64, 43.62], [5.98, 8.6, 43.13], [5.98, 6.64, 41.28], [3.94, 8.6, 40.67], [5.98, 6.63, 38.3], [8.03, 8.6, 37.69], [3.93, 6.63, 35.89], [5.98, 8.6, 35.28], [8.03, 6.61, 32.88], [5.98, 8.57, 32.38], [5.99, 6.64, 30.44], [3.93, 8.73, 30.01], [8.03, 6.64, 43.62], [1.89, 8.6, 43.13], [1.89, 6.64, 41.28], [8.03, 8.6, 40.67], [1.88, 6.63, 38.3], [3.93, 8.6, 37.69], [8.03, 6.63, 35.89], [1.89, 8.6, 35.28], [3.94, 6.61, 32.9], [1.88, 8.58, 32.39], [1.89, 6.6, 30.49], [8.06, 8.74, 29.94]], "largest_force_eV_per_A": 0.039}, "notes_on_the_results": {"warnings": ["PbZrO₃'s bare levels, and so the dipole, are those of its partly filled plane, and may be far from a real surface's. So may the line-up, where the crystals hardly bond."]}, "run_times": ["structure search with the learned potential PET-MAD and D3 (212 atoms): 531 s on 16 vCPUs (Intel Xeon).", "r²SCAN+rVV10 potentials and edges of a bulk crystal in our DFT code (40 atoms): 16 s on 16 vCPUs (Intel Xeon).", "HSE06 band edges of a bulk crystal in our DFT code (40 atoms): 50 s on 60 vCPUs (AMD EPYC).", "r²SCAN+rVV10 relaxation of a slab in our DFT code, 5 runs (72 to 212 atoms): 101 to 6,977 s each on 16 vCPUs (AMD EPYC, Intel Xeon).", "r²SCAN+rVV10 single point of a slab in our DFT code, 2 runs (212 atoms): 2,057 to 2,142 s each on 60 vCPUs (Intel Xeon).", "r²SCAN+rVV10 relaxation of a slab in our DFT code, 4 runs (72 to 212 atoms): 28 to 731 s each on 16 vCPUs (AMD EPYC, Intel Xeon).", "r²SCAN+rVV10 single point of a slab in our DFT code, 3 runs (72 to 140 atoms): 82 to 252 s each on 16 vCPUs (AMD EPYC, Intel Xeon).", "r²SCAN+rVV10 single point of a slab in our DFT code (72 atoms): 178 s on 16 vCPUs (AMD EPYC).", "r²SCAN+rVV10 single point of a slab in our DFT code (212 atoms): 625 s on 60 vCPUs (Intel Xeon)."]}